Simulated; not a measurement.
{"formula": "Cs2NaYSb2", "space_group": "Ibam", "property": "Bader charges", "method": {"name": "r²SCAN+rVV10, with Bader's analysis of the density", "program": "our DFT code", "known_error": "In our tests on over 100 crystals, our DFT code's and VASP's mean charges of an element differed by 0.01 e in the median, and by about 0.3 e at most, in perchlorates, where our DFT code's match a calculation with all the electrons."}, "notes": ["A Bader charge is not an oxidation state: in a salt it's usually smaller, and in an alloy it also counts how the atoms share the space.", "Our own script averages the atoms' charges, and gives any maximum of the density on a bond between two like atoms of a non-metal or metalloid to those atoms.", "The values leave out spin–orbit coupling.", "The remaining notes are on the crystal's structure and ground state.", "The gap in r²SCAN+rVV10 is typically 20 to 30% too narrow, by our tests."], "values": {"mean_charges_e": {"Cs": 0.7, "Na": 0.79, "Y": 1.65, "Sb": -1.92}, "mean_basin_volumes_Å3": {"Cs": 44.0, "Na": 11.2, "Y": 19.5, "Sb": 63.5}}, "structure": {"cell": {"a": 7.566, "b": 17.313, "c": 7.56}, "sites": [["Cs", "8j", 0.2158, 0.1799, 0], ["Na", "4a", 0, 0, 0.25], ["Y", "4b", 0.5, 0, 0.25], ["Sb", "8j", 0.2267, 0.4059, 0]], "relaxed_in": "r²SCAN+rVV10", "starting_structure": "a guess, made by putting other elements into another crystal's structure, and relaxing or resizing it with learned potentials"}, "ground_state": {"method": "r²SCAN+rVV10", "program": "our DFT code", "energy_above_hull_meV_per_atom": 0, "magnetic_order": "none"}, "run_times": {"this_property": ["Our DFT code, r²SCAN+rVV10 single point with Bader charges (12 atoms, 75 k-points): 48 s on 4 vCPUs (Intel Xeon)."]}}